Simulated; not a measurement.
{"material": "P6/mmm ThNi₂(10-10) on Fm-3m GeTe(111)", "family": "metals on semiconductors and insulators", "design": {"substrate": "GeTe Fm-3m", "film": "ThNi2", "fit": 1}, "method": "One abrupt interface between two stoichiometric slabs in vacuum, at 0 K, with the film strained to the substrate. Indices are on the axes of each space group's standard setting. Each crystal was relaxed beforehand in r²SCAN+rVV10 in VASP. The learned potential PET-MAD ranked its faces and endings, and with D3 chose the arrangement, and but for magnetic metals and some other magnets set the film's thinning and inner displacements and each slab's far face, which DFT holds as they are. r²SCAN+rVV10 in our DFT code (PAW, 480 eV, dipole correction) relaxed up to 6 Å on each side of the interface, and the same atoms of each slab alone, for up to three pairs of endings. The values are those of the pair with the highest work of separation less the cost of its two cuts, which is the potential's less what the bare slabs gain in DFT. Band edges are those of the unstrained bulk crystals in HSE06, plus any spin–orbit shift from r²SCAN in VASP, lined up by the atoms' potentials in each slab's middle, and followed to the interface along any field there.", "check_against_measurements": {"summary": "The barriers were compared with published measurements on 249 pairs, whatever face was measured and with a pair's two barriers related by its measured gap, and were 0.45 eV off for electrons and 0.53 for holes (root mean square), with the largest misses on wide gaps. Their differences between two substrates under one metal beat predicting none, though for electrons only narrowly without the gaps of over 5 eV, but those between two metals on one substrate didn't: they were 0.44 eV off against 0.38, though 70% of those measured at 0.2 eV or more had the right sign. The works were compared with those of 62 pairs, mostly from liquid drops on ceramics or glass and then raised by 28% (the median by which the solid metals' calculated surface energies exceed their liquids' measured surface tensions), and were 0.76 J/m² too high on average, most of all on nitrides, SiC and diamond, and their differences were worse than predicting none (1.04 against 0.54 J/m²). The dipole is unchecked. Where two metals' barriers were calculated to differ by 0.65 eV or more, the measured difference was typically a third of that, so a ranking of metals is the calculation's, and may not hold in real contacts. The 25 electron barriers that were calculated at 0.6 eV or less, with 1.5 eV or more for holes, were 0.5 eV too low on average. About a fifth of the library was added after this comparison: most of its magnets, ordered alloys and semimetals, every crystal of over 24 atoms, and those with Pr, Nd or a noble gas. Eleven electron barriers with those metals, seven of them Cr's, were then 0.77 eV off, or 0.43 without Cr on BN, which was 2.2 eV too low. Three more were stopped unfinished.", "properties": {"electron barrier": {"bar": "missed, with an error in a change of substrate of 0.63 eV, against a bar of 0.40 and 1.31 for predicting no change", "least_change_taken_as_resolved": "0.65 eV"}, "hole barrier": {"bar": "missed, with an error in a change of substrate of 0.80 eV, against a bar of 0.40 and 1.71 for predicting no change", "least_change_taken_as_resolved": "0.8 eV"}}, "failed": {"a barrier's change between two metals on one substrate": "an error of 0.44 eV, against a bar of 0.40 and 0.38 for predicting no change", "work of separation": "an error in a change of 1.04 J/m², against a bar of 0.45 and 0.54 for predicting no change"}}, "known_limit": "Against measurements of liquid metals on crystals with a gap, this method's works of separation did worse than predicting no change. They are those of ideal, clean faces, and can be many times the measured ones, above all on diamond, SiC and nitrides. Our DFT code often warns that a k-mesh, which is shifted off Γ, lacks the crystal's symmetry. For 107 bulk crystals with that warning, the HSE06 gaps were within 0.1 eV of VASP's. Its effect on the slabs is untested.", "warnings": ["Spin–orbit coupling may close or invert GeTe's gap, which these edges don't allow for, so they may be out by a few tenths of an eV.", "Nothing tests how far the two crystals would react in time, or whether this interface could be grown. Other faces, endings or oxygen contents can give very different values."], "caution": "Some of these results are doubtful; see the notes after them.", "substrate": {"formula": "GeTe", "space_group": "Fm-3m", "lattice_lengths_A": [5.945, 5.945, 5.945], "face": "(111)", "cells_in_the_ending": 2, "outer_planes_before_relaxing": "Ge, Te₂ at 1.7 Å", "on_the_relaxed_bare_face": "each element's outermost atom lies at a depth of 0.0 Å for Ge and 1.3 Å for Te", "hse06_gap_eV": 0.28, "r2scan_rvv10_gap_without_spin_orbit_coupling_eV": 0.12, "spin_orbit_coupling_included": true, "bare_ionisation_energy_eV": 4.45, "bare_electron_affinity_eV": 4.17}, "film": {"formula": "ThNi2", "space_group": "P6/mmm", "lattice_lengths_A": [4.066, 4.066, 3.759], "face": "(10-10)", "cells_in_the_ending": 1, "outer_planes_before_relaxing": "Ni, Ni at 1.2 Å, Th at 2.3 Å", "on_the_relaxed_bare_face": "each element's outermost atom lies at a depth of 0.0 Å for Ni and 1.5 Å for Th", "note": "The lattice lengths are the unstrained crystal's, and the bare levels the strained film's.", "bare_work_function_eV": 4.62}, "fit": "2 cells of ThNi₂(10-10) on 2 of GeTe(111), with [1-210] along [10-1], in 30.6 Å² and 52 atoms; the film is strained by +3.4% and −3.1% in the plane and −0.7% along its normal", "values": {"electron_barrier_eV": 0.55, "hole_barrier_eV": -0.27, "work_of_separation_J_per_m2": 3.21, "shortest_distance_across_A": 2.33, "interface_dipole_eV": -0.1}, "standard_errors": {"electron_barrier_eV": 0.27, "hole_barrier_eV": 0.27, "interface_dipole_eV": 0.27}, "definitions": {"electron_barrier_eV": "The substrate's conduction edge less the Fermi level.", "hole_barrier_eV": "The Fermi level less the substrate's valence edge.", "work_of_separation_J_per_m2": "The energy to part the interface into two relaxed slabs, with the film still strained.", "shortest_distance_across_A": "The shortest distance between an atom of the substrate and one of the film.", "interface_dipole_eV": "How far joining raises the film's levels against the substrate's, from where a common vacuum level puts them.", "standard_errors": "Rough allowances for tied endings, a field in a slab, charge in r²SCAN's bands or a semimetal's gap on the k-mesh. They aren't statistical, and leave out the method's own error."}, "search": ["the learned potential PET-MAD, with D3's dispersion, relaxed 30 placings of 3 pairs of endings, and has a work of separation of 3.31 J/m² for this one", "GeTe(111) is made neutral by a partly filled outer plane, and ends, before relaxing and in 2 cells of its face, in Ge, Te₂ at 1.7 Å", "ThNi₂ ends, before relaxing and in one cell of its face, in Ni, Ni at 1.2 Å, Th at 2.3 Å"], "other_endings": ["in the same DFT with ThNi₂ ending in Ni, Th at 1.2 Å, Ni at 2.3 Å, which ranks 0.93 J/m² behind: electron barrier 0.34 eV, hole barrier −0.06 eV, dipole −0.32 eV and work of separation 2.25 J/m², with a bare work function of 4.19 eV for ThNi₂ and Ni–Ge nearest across (its joined cell's furthest atom, of Te, moved 1.29 Å; less sure, for charge in r²SCAN's own bands, a negative barrier and a rearranged joined cell)", "in the same DFT with ThNi₂ ending in Th, Ni at 1.2 Å, Ni at 2.3 Å, which ranks 1.29 J/m² behind: electron barrier −0.12 eV, hole barrier 0.40 eV, dipole −1.02 eV and work of separation 1.98 J/m², with a bare work function of 3.03 eV for ThNi₂ and Ni–Ge nearest across (its joined cell's furthest atom, of Ge, moved 1.16 Å; less sure, for charge in r²SCAN's own bands and a negative barrier)"], "bonding": "shortest distance across 2.33 Å (Ni–Ge, the film's atom first); contacts within 1.17 times their covalent radii and 0.7 Å of both atoms' shortest: Ni–Ge 22.9 per nm² at 2.33–2.57 Å, Ni–Te 19.6 per nm² at 2.54–2.71 Å, Th–Te 3.3 per nm² at 3.22 Å", "structure": {"cell_A": [[4.204, 0.0, 0.0], [0.0, 7.281, 0.0], [0.0, 0.0, 50.4]], "symbols": "Ge Te Te Ge Ge Te Te Ge Ge Te Te Ge Ge Te Te Ge Ge Te Te Ge Ge Te Te Ge Ge Te Te Ge Th Ni Ni Th Ni Ni Th Ni Ni Th Ni Ni Th Ni Ni Th Ni Ni Th Ni Ni Th Ni Ni", "substrate_atoms": 28, "positions_from_the_learned_potential_A": [[2.12, 6.06, 7.0], [0.01, 4.82, 8.38], [2.11, 1.15, 8.39], [0.01, 0.04, 9.93], [2.11, 3.71, 10.45], [2.1, 6.01, 12.0], [0.0, 2.41, 11.91], [2.1, 1.21, 13.68], [4.2, 4.85, 13.68], [0.0, 7.28, 15.39], [2.1, 3.64, 15.39], [0.0, 2.43, 17.11], [2.1, 6.07, 17.11], [2.1, 1.21, 18.83], [4.2, 4.85, 18.83], [2.1, 3.64, 20.54], [0.0, 7.28, 20.54], [0.0, 2.43, 22.26], [2.1, 6.07, 22.26], [0.0, 4.85, 23.98], [2.1, 1.21, 23.98], [2.1, 3.63, 25.48], [4.19, 7.18, 25.74], [2.13, 6.28, 27.39], [2.14, 1.19, 28.84], [4.18, 2.98, 28.41], [4.0, 6.44, 30.21], [2.62, 2.92, 31.11], [2.7, 2.96, 43.4], [0.61, 4.77, 42.71], [2.71, 4.78, 41.38], [0.6, 2.96, 40.16], [2.71, 4.78, 39.01], [0.61, 4.78, 37.93], [2.71, 2.96, 36.75], [0.61, 4.79, 35.6], [2.71, 4.79, 34.41], [0.55, 2.95, 33.45], [2.61, 5.1, 31.95], [0.5, 4.05, 30.71], [2.7, 6.6, 43.4], [0.61, 1.13, 42.71], [2.71, 1.14, 41.38], [0.6, 6.6, 40.16], [2.71, 1.14, 39.01], [0.61, 1.14, 37.93], [2.71, 6.6, 36.75], [0.62, 1.13, 35.59], [2.72, 1.11, 34.36], [0.65, 6.6, 33.32], [2.75, 0.72, 31.89], [0.65, 1.57, 30.57]], "relaxed_positions_A": [[2.12, 6.06, 7.0], [0.01, 4.82, 8.38], [2.11, 1.15, 8.39], [0.01, 0.04, 9.93], [2.11, 3.71, 10.45], [2.1, 6.01, 12.0], [0.0, 2.41, 11.91], [2.1, 1.21, 13.68], [4.2, 4.85, 13.68], [0.0, 7.28, 15.39], [2.1, 3.64, 15.39], [0.0, 2.43, 17.11], [2.1, 6.07, 17.11], [2.1, 1.21, 18.83], [4.2, 4.85, 18.83], [2.1, 3.64, 20.54], [0.0, 7.28, 20.54], [0.0, 2.43, 22.26], [2.1, 6.07, 22.26], [0.0, 4.85, 23.98], [2.1, 1.21, 23.98], [2.09, 3.64, 25.49], [4.17, 7.21, 25.77], [2.1, 6.18, 27.31], [2.02, 1.16, 28.77], [4.09, 3.0, 28.41], [3.92, 6.44, 30.23], [2.69, 2.89, 31.06], [2.77, 2.98, 43.45], [0.68, 4.79, 42.76], [2.78, 4.8, 41.43], [0.67, 2.98, 40.21], [2.78, 4.8, 39.06], [0.68, 4.8, 37.98], [2.78, 2.98, 36.8], [0.68, 4.79, 35.66], [2.78, 4.83, 34.47], [0.62, 2.97, 33.4], [2.69, 5.03, 32.04], [0.58, 4.1, 30.7], [2.77, 6.62, 43.45], [0.68, 1.15, 42.76], [2.78, 1.16, 41.43], [0.67, 6.62, 40.21], [2.78, 1.16, 39.06], [0.68, 1.16, 37.98], [2.78, 6.62, 36.8], [0.67, 1.17, 35.64], [2.77, 1.1, 34.39], [0.67, 6.61, 33.3], [2.77, 0.73, 31.93], [0.66, 1.6, 30.61]], "largest_force_eV_per_A": 0.03}, "notes_on_the_results": {"warnings": ["GeTe's bare levels, and so the dipole, are those of its partly filled plane, and may be far from a real surface's. So may the line-up, where the crystals hardly bond.", "The Fermi level has reached r²SCAN's own valence band, whose carriers hold it back, so the barriers are less sure. The edges are read just behind the relaxed atoms.", "A negative barrier's size isn't reliable, since the edges were corrected after the charge had settled, and the k-mesh misses the band's extremum. It means that there is little or no barrier, and that the other is about the gap.", "The joined cell has rearranged, moving an atom of Te in GeTe by 3.0 Å, and another search could end elsewhere."]}, "run_times": ["structure search with the learned potential PET-MAD and D3 (52 atoms): 116 s on 16 vCPUs (Intel Xeon).", "r²SCAN+rVV10 potentials and edges of a bulk crystal in our DFT code (2 atoms): 3 s on 16 vCPUs (AMD EPYC).", "HSE06 band edges of a bulk crystal in our DFT code (2 atoms): 5 s on 16 vCPUs (AMD EPYC).", "r²SCAN+rVV10 relaxation of a slab in our DFT code, 7 runs (24 to 52 atoms): 43 to 202 s each on 16 vCPUs (AMD EPYC, Intel Xeon).", "r²SCAN+rVV10 single point of a slab in our DFT code, 7 runs (24 to 52 atoms): 33 to 439 s each on 16 vCPUs (AMD EPYC, Intel Xeon)."]}